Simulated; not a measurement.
{"formula": "Na4CdGe2Se6", "space_group": "C2", "property": "effective masses", "method": {"name": "r²SCAN without spin–orbit coupling or phonons, as the bare bands' conductivity masses, averaged over each edge's carriers at 300 K", "program": "The DFT code and BoltzTraP2 26.3.1", "known_error": "In our tests against HSE06 with spin–orbit coupling, r²SCAN's mean masses were 8% off for the electrons of 12 semiconductors and 13% off for the holes of nine, which were mostly too light."}, "notes": ["A carrier's mass is the harmonic mean over directions.", "The distance to the next band is the least at one k-point, among the states within 0.1 eV of the edge.", "Coordinates of k are in the reciprocal axes of the conventional cell.", "The remaining notes are on the crystal's structure and ground state.", "The gap in r²SCAN is typically 20 to 30% too narrow, by our tests."], "structure": {"cell": {"a": 7.839, "b": 12.082, "c": 7.104, "beta": 106.97}, "sites": [["Na", "2a", 0, 0, 0], ["Na", "2a", 0, 0.3085, 0], ["Na", "2a", 0, 0.6666, 0], ["Na", "2b", 0, 0.8419, 0.5], ["Cd", "2b", 0, 0.4764, 0.5], ["Ge", "4c", 0.1611, 0.1591, 0.5564], ["Se", "4c", 0.2342, 0.5015, 0.2494], ["Se", "4c", 0.2337, 0.6511, 0.7215], ["Se", "4c", 0.2381, 0.3248, 0.7422]], "relaxed_in": "r²SCAN", "starting_structure": "a guess, made by putting other elements into another crystal's structure, and relaxing or resizing it with learned potentials"}, "values": {"electron_mass_mₑ": 0.78, "electron_masses_by_direction_mₑ": {"at 10° from [101]": 0.53, "along b": 0.57, "at 4° from [10−1]": 4.3}, "electron_density_of_states_mass_mₑ": 1.4, "effective_density_of_conduction_states_at_300_K_per_cm3": 4.1e+19, "conduction_bottom_at": "near k = (0.17, 0, 0.36)", "distance_to_the_next_conduction_band_eV": 0.73, "hole_mass_mₑ": 2.6, "hole_masses_by_direction_mₑ": {"along b": 2.0, "at 9° from [10−1]": 2.8, "at 3° from [101]": 3.0}, "hole_density_of_states_mass_mₑ": 4.2, "effective_density_of_valence_states_at_300_K_per_cm3": 2.2e+20, "valence_top_at": "near k = (0.4, 0, 0.33)", "distance_to_the_next_valence_band_eV": 0.01}, "ground_state": {"method": "r²SCAN", "program": "dft", "energy_above_hull_meV_per_atom": 1, "magnetic_order": "none"}, "run_times": {"this_property": ["r²SCAN single point with band energies, 5 runs (13 atoms, 30 k-points): from 7 s (bands at 55 k-points) to 67 s (bands at 320 k-points) on 16 vCPUs, summing to 2.4 min.", "r²SCAN single point with band energies, 2 runs (13 atoms, 30 k-points): 10 s (bands at 2 k-points) and 15 s (bands at 9 k-points) on 4 vCPUs (Intel Xeon).", "BoltzTraP2, band interpolation and Boltzmann transport (13 atoms, 6 bands, 556 irreducible k-points): 22 s on 4 vCPUs (AMD EPYC).", "Together these used 42 vCPU-minutes."]}}